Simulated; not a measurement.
{"formula": "FrLaHgSe3", "space_group": "Cmcm", "property": "relaxed structure and formation energy", "method": {"name": "r²SCAN+rVV10", "program": "dft", "known_error": "On compounds with a large volume per atom in our tests, it missed measured formation enthalpies by 0.06 eV per atom and volumes by 1.7% on average."}, "notes": ["A learned potential took the relaxation's first steps, and DFT finished it. No distortion of lower symmetry was looked for, except any that an order of spins or orbitals brings, so the crystal may be unstable against one.", "The values with spin–orbit coupling rest on a further run, with no atom moved. All the others leave it out.", "The hull is built from a list of measured and predicted phases of these elements, in the same method. Most of those were relaxed by a learned potential and then loosely by DFT, which in a few left the potential's cell as it was.", "A label such as Se1 counts that element's sites, in the structure's order.", "Our list of phases has no other structure of this formula, so none was compared.", "Nearly all the compounds of Fr from which the hull is built are copies of like elements' compounds, so a missing competing phase is likelier than usual.", "Francium has no stable isotope, so this crystal is radioactive.", "The gap in r²SCAN+rVV10 is typically 20 to 30% too narrow, by our tests.", "With spin–orbit coupling a gap in r²SCAN+rVV10 is usually too narrow, so it needn't be nearer the real one than the gap without."], "values": {"formation_energy_eV_per_atom": -1.495, "energy_above_hull_meV_per_atom": 0, "band_gap_eV": 1.79, "gap_is_direct": true, "least_direct_gap_eV": 1.79, "density_g_per_cm3": 6.54, "volume_Å3_per_atom": 33.82, "magnetic_order": "none", "formation_energy_with_spin_orbit_eV_per_atom": -1.504, "band_gap_with_spin_orbit_eV": 1.67, "least_direct_gap_with_spin_orbit_eV": 1.67, "dimensions_of_bonding": 3, "is_polar": false, "nearest_neighbours_Å": {"Hg–Se": 2.61, "La–Se": 3.01, "Fr–Se": 3.67}, "neighbours": {"Fr": "8 Se (2 at 3.67, 4 at 3.84 and 2 at 3.91 Å)", "La": "6 Se (2 at 3.01 and 4 at 3.03 Å) [LaSe₆ octahedron, angles 86 to 94°]", "Hg": "4 Se (2 at 2.61 and 2 at 2.78 Å) [HgSe₄ tetrahedron, angles 105 to 123°]", "Se1": "2 Hg at 2.78 Å, 2 La at 3.01 Å and 2 Fr at 3.67 Å", "Se2": "1 Hg at 2.61 Å, 2 La at 3.03 Å and 3 Fr (2 at 3.84 and 1 at 3.91 Å)"}, "shortest_distances_of_other_pairs_Å": {"La–Hg": 3.69}, "lowest_mixture_of_other_formulas": [{"formula": "Fr2Hg3Se4", "space_group": "Ibam", "share_of_atoms": 0.5, "formation_energy_eV_per_atom": -0.727, "structure_is_by_analogy": true}, {"formula": "La2Se3", "space_group": "Pnma", "share_of_atoms": 0.278, "formation_energy_eV_per_atom": -2.356, "structure_is_by_analogy": true}, {"formula": "FrLaSe2", "space_group": "R-3m", "share_of_atoms": 0.222, "formation_energy_eV_per_atom": -2.053, "structure_is_by_analogy": true}], "energy_above_that_mixture_meV_per_atom": -21}, "structure": {"cell": {"a": 4.429, "b": 16.017, "c": 11.442}, "sites": [["Fr", "4c", 0, 0.258, 0.25], ["La", "4a", 0, 0, 0], ["Hg", "4c", 0, 0.5459, 0.25], ["Se", "4c", 0, 0.9406, 0.25], ["Se", "8f", 0, 0.3756, 0.5498]], "relaxed_in": "r²SCAN+rVV10", "before_relaxation": {"source": "a guess, made by putting other elements into another crystal's structure, with its cell estimated from like compounds, by learned potentials and a fit to DFT's volumes", "space_group": "Cmcm", "cell": {"a": 4.517, "b": 16.209, "c": 11.603}, "sites": [["Fr", "4c", 0, 0.2552, 0.25], ["La", "4a", 0, 0, 0], ["Hg", "4c", 0, 0.5385, 0.25], ["Se", "4c", 0, 0.9364, 0.25], ["Se", "8f", 0, 0.3782, 0.553]]}}, "notes_on_the_results": {"notes": ["Through its 6 Se, La shares edges with 2 La and 4 Hg, and corners with 2 La (La–Se–La 143°). Through its 4 Se, Hg shares edges with 4 La, and corners with 2 Hg (Hg–Se–Hg 105°). That count leaves out Fr.", "The formation energy is relative to bcc Fr (a calculated form, as the solid has never been made), double hcp La, solid Hg and trigonal Se.", "The relaxed crystal is itself among the listed phases, one built by analogy with a form of CsLaHgSe₃.", "No moments survive from a start with parallel spins.", "The band gap is direct, at Γ."]}, "run_times": {"relaxation_and_ground_state": ["The learned potential PET-MAD, first guess at the structure, which DFT may not use (12 atoms): 18 s on 4 vCPUs (AMD EPYC).", "r²SCAN+rVV10 single point, 3 runs (12 atoms): from 35 s (20 k-points) to 69 s (120 k-points) on 4 vCPUs, summing to 2.4 min.", "r²SCAN+rVV10 relaxation (12 atoms, 24 k-points, 10 steps): 2.9 min on 4 vCPUs (AMD EPYC).", "r²SCAN+rVV10 single point with band energies (12 atoms, 24 k-points, bands at 49 k-points): 32 s on 16 vCPUs (Intel Xeon).", "r²SCAN+rVV10 single point with band energies (12 atoms, 24 k-points, bands at 4 k-points): 57 s on 4 vCPUs (Intel Xeon).", "r²SCAN+rVV10+SOC single point with band energies, 2 runs (12 atoms, 20 k-points): 44 s (bands at 8 k-points) and 9.0 min (with a search for the band edges over many further k-points) on 16 vCPUs.", "Together these used 3.2 vCPU-hours."]}}